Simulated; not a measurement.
{"series": "Pairs of Ca on a site of Zr with a defect on a site of O in monoclinic ZrO2, at the charge -1", "what_changes": "the partner", "about": "These values are gathered from the members' own records, and the series may have further members that aren't given here. A pair of members is compared in the methods that have both. The methods disagree on it if two put it in opposite orders, each by more than any stated margin, and it's otherwise too close to tell if one is within that margin. Signs are counted likewise. A percentage is null where the mean size is within the margin. Agreement between methods doesn't show that they're right.", "quantities": [{"quantity": "the relaxation volume with the Fermi level tied to the valence band's edge, in Å³", "methods_and_checks": ["Plane-wave PAW DFT, from supercells' stresses, with each method on its own lattice. Against measurements, and as a share of their mean size, HSE06 missed the volumes of 12 dopants in Si, Ge, GaAs and diamond by 20% on average, the pressure shifts of 16 levels in Si, Ge, GaAs and InP by 19%, and the traceless dipoles of 6 defects in Si and diamond by 26%, with every clear sign right. Most of those levels' shifts are largely the band's own. No other host was checked, and so no oxide or nitride."], "members": [{"member": "Cl on a site of O", "HSE06": 10.8, "DD-r²SCAN": 9.6, "r²SCAN": 9.9}, {"member": "F on a site of O", "HSE06": 7.1, "DD-r²SCAN": 8.2, "r²SCAN": 8.1}, {"member": "a vacancy of O", "HSE06": 4.8, "DD-r²SCAN": 6.8, "r²SCAN": 6.6}], "agreement": {"margin": 0.7, "all methods": {"on_each_member's_sign": {"agree": 3, "disagree": 0}, "on_each_pair's_order": {"agree": 3, "disagree": 0}}, "DD-r²SCAN against HSE06": {"on_each_member's_sign": {"agree": 3, "disagree": 0}, "on_each_pair's_order": {"agree": 3, "disagree": 0}, "mean_difference": 0.633, "mean_absolute_difference_as_percent_of_the_mean_size": 18.9, "mean_absolute_difference_in_changes_between_members_as_percent_of_their_mean_size": 53.3}, "r²SCAN against HSE06": {"on_each_member's_sign": {"agree": 3, "disagree": 0}, "on_each_pair's_order": {"agree": 3, "disagree": 0}, "mean_difference": 0.633, "mean_absolute_difference_as_percent_of_the_mean_size": 16.3, "mean_absolute_difference_in_changes_between_members_as_percent_of_their_mean_size": 45.0}}}]}